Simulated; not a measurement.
{"formula": "CuZr5S10", "space_group": "P1", "property": "plasma frequency and Fermi velocity", "method": {"name": "r²SCAN", "program": "The DFT code and BoltzTraP2 26.3.1", "known_error": "In our tests on 28 metals, its plasma frequencies missed the measured ones by 13% in the median and were mostly too high, most of all in the magnets Fe and FeSn, at 1.7 and 2.6 times the measured."}, "notes": ["BoltzTraP2 interpolated the bands from 842 irreducible k-points. The sums over the Fermi surface are at 300 K, without spin–orbit coupling. The plasma frequency is Drude's, unscreened. All electrons are taken to have one mean free path λ, which isn't calculated. Correlations that make electrons heavier are left out."], "values": {"plasma_frequency_eV": 1.82, "rms_fermi_velocity_1e5_m_per_s": 2.68, "resistivity_times_mean_free_path_1e-16_ohm_m2": 42.7, "lowest_plasma_frequency_eV": 0.9, "highest_plasma_frequency_eV": 2.19, "resistivity_times_mean_free_path_along_best_axis_1e-16_ohm_m2": 30.8, "resistivity_times_mean_free_path_along_worst_axis_1e-16_ohm_m2": 142}, "structure": {"cell": {"a": 6.357, "b": 7.1, "c": 8.797, "alpha": 105.62, "beta": 111.2, "gamma": 89.96}, "sites": [["Cu", "1a", 0, 0, 0], ["Zr", "1a", 0.0089, 0.9739, 0.3548], ["Zr", "1a", 0.2163, 0.3706, 0.7507], ["Zr", "1a", 0.4091, 0.7695, 0.1545], ["Zr", "1a", 0.6098, 0.1697, 0.5513], ["Zr", "1a", 0.8071, 0.5745, 0.9537], ["S", "1a", 0.0944, 0.7169, 0.8518], ["S", "1a", 0.1249, 0.6298, 0.2474], ["S", "1a", 0.2967, 0.1239, 0.2556], ["S", "1a", 0.3247, 0.0283, 0.6489], ["S", "1a", 0.498, 0.5156, 0.6574], ["S", "1a", 0.5254, 0.4288, 0.0488], ["S", "1a", 0.6885, 0.9224, 0.0536], ["S", "1a", 0.725, 0.8273, 0.4481], ["S", "1a", 0.896, 0.3156, 0.4583], ["S", "1a", 0.9257, 0.2253, 0.8503]], "relaxed_in": "r²SCAN", "starting_structure": "a guess, made by putting other elements into another crystal's structure, and relaxing or resizing it with learned potentials"}, "ground_state": {"method": "r²SCAN", "program": "dft", "energy_above_hull_meV_per_atom": 20, "magnetic_order": "none"}, "notes_on_the_results": {"notes": ["The plasma frequency is 2.19 eV at 3° from [011], 2.09 at 7° from the normal to the bc plane and 0.90 at 14° from [01−1], with a root mean square of 1.82. On their own k-mesh, these sums have 0.39 states per eV and atom at the Fermi level.", "The resistivity times λ is 30.8 × 10⁻¹⁶ Ω m² at 10° from [1−1−1], 32.4 at 18° from the normal to the bc plane and 142 at 14° from [01−1], with a harmonic mean of 42.7.", "The remaining notes are on the crystal's structure and ground state.", "The ground state's Fermi level lies about 0.3 eV above a gap of about 1.1 eV, with 1 electron between them for every 16 atoms."]}, "run_times": {"this_property": ["r²SCAN single point with band energies, 5 runs (16 atoms, 128 k-points): from 42 s (bands at 122 k-points) to 89 s (bands at 842 k-points) on 16 vCPUs (AMD EPYC), summing to 5.1 min.", "BoltzTraP2, band interpolation and Boltzmann transport, 3 runs (16 atoms, 4 bands): from 2 s (122 irreducible k-points) to 3 s (842 irreducible k-points) on 4 vCPUs (AMD EPYC), summing to 8 s.", "Together these used 83 vCPU-minutes."]}}